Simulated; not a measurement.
{"series": "Local modes of N_O–H_i in polar orthorhombic HfO₂, by charge", "what_changes": "the charge", "about": "These values are gathered from the members' own records, and the series may have further members that aren't given here. A pair of members is compared in the methods that have both. The methods disagree on it if two put it in opposite orders, each by more than any stated margin, and it's otherwise too close to tell if one is within that margin. Signs are counted likewise. A percentage is null where the mean size is within the margin. Agreement between methods doesn't show that they're right.", "quantities": [{"quantity": "the harmonic wavenumber of the highest local vibrational mode of the defect's light atoms and their neighbours, in cm⁻¹", "methods_and_checks": ["Plane-wave PAW DFT in VASP, by finite displacements, in cells of 64 to 224 sites. Each method relaxes the defect itself, on one fixed lattice. A mode counts as local only outside the host's phonon bands, so a defect with none may still vibrate faster than one whose mode lies in a gap between them. Another method's value is for the mode that is highest in r²SCAN, though it may not be that method's own highest. It's r²SCAN's value times their ratio, which may be from a smaller cell or fewer k-points. A small v is a vacancy. For modes of H, r²SCAN passed a check against 43 measured lines, mostly stretches, in Si, Ge, III–V and II–VI compounds and oxides. Taking the anharmonic fundamental where one is given, it was 3.3% off on average and 12% at worst, and its changes between defects in one host were 15% off, with the right sign in all 61 that were over 3%. Ten of those stretches have only a harmonic value, which was 5% too high on average. With the same anharmonic shifts, HSE06 was about 4% off (mostly too high), PBEsol 6% (mostly too low) and RPBE 3%."], "members": [{"member": "-2", "note": "In r²SCAN it lies 97% above the host's phonon bands. The light atom with the largest share is H (98%), which is nearest to Hf at 1.96 Å and Hf at 2.02 Å.", "r²SCAN": 1553.0, "HSE06": 1543.0, "PBEsol": 1493.0, "RPBE": 1533.0}, {"member": "0", "note": "In r²SCAN it lies 336% above the host's phonon bands. The light atom with the largest share is H (94%), which is nearest to N at 1.02 Å and Hf at 2.40 Å.", "r²SCAN": 3431.0, "HSE06": 3464.0, "PBEsol": 3288.0, "RPBE": 3373.0}, {"member": "+2", "note": "In r²SCAN it lies 336% above the host's phonon bands. The light atom with the largest share is H (94%), which is nearest to N at 1.02 Å.", "r²SCAN": 3427.0, "HSE06": 3489.0, "PBEsol": 3272.0, "RPBE": 3357.0}], "agreement": {"margin": 10.0, "all methods": {"on_each_member's_sign": {"agree": 3, "disagree": 0}, "on_each_pair's_order": {"agree": 2, "disagree": 1}}, "HSE06 against r²SCAN": {"on_each_member's_sign": {"agree": 3, "disagree": 0}, "on_each_pair's_order": {"agree": 2, "disagree": 0, "too_close_to_tell": 1}, "mean_difference": 28.3, "mean_absolute_difference_as_percent_of_the_mean_size": 1.2, "mean_absolute_difference_in_changes_between_members_as_percent_of_their_mean_size": 3.8}, "PBEsol against r²SCAN": {"on_each_member's_sign": {"agree": 3, "disagree": 0}, "on_each_pair's_order": {"agree": 2, "disagree": 0, "too_close_to_tell": 1}, "mean_difference": -119.0, "mean_absolute_difference_as_percent_of_the_mean_size": 4.3, "mean_absolute_difference_in_changes_between_members_as_percent_of_their_mean_size": 5.1}, "RPBE against r²SCAN": {"on_each_member's_sign": {"agree": 3, "disagree": 0}, "on_each_pair's_order": {"agree": 2, "disagree": 0, "too_close_to_tell": 1}, "mean_difference": -49.3, "mean_absolute_difference_as_percent_of_the_mean_size": 1.8, "mean_absolute_difference_in_changes_between_members_as_percent_of_their_mean_size": 2.7}}}]}